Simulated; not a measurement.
{"formula": "La2Au5Al8Si2", "space_group": "Cmmm", "property": "orbital make-up of the electronic states", "method": {"name": "r²SCAN, with Löwdin's projections of the states", "program": "our DFT code", "known_error": "In our tests on 61 crystals, our DFT code and VASP agreed within 0.05 eV on a centre and 1 point on a share nine times in ten, but another choice of orbitals often changes a share by 10 to 60% of itself, and typically moves a centre by 0.1 eV, or by 0.3 for an early metal's d and 0.7 for a metal's p."}, "notes": ["Our DFT code projects the states on free atoms' orbitals, made orthogonal by Löwdin's method, and our own script averages over energy, so counts and shares are approximate.", "A shell's centre is the mean energy of the middle 80% of its filled states, over all its element's atoms, and its marks are the means around their 10% and 90% points. Its count includes its share of the bonds, so a formally empty shell has one too.", "Energies are from the Fermi level, and states are counted down to −12 eV, or −17 for La 5d, Al 3p and Si 3p. A shell may have gaps between its marks, so its centre is a mean and needn't be a level. Weight in a distant band can pull a mark far out, and the centre too.", "Densities of states are of both spins, and are converged to about 5%, except beside narrow peaks and in dips. Those at the Fermi level are averaged over about 0.1 eV, so beside a steep edge they take in its tail.", "The rest of the states lies in shells that aren't named, such as most elements' outer s, or in no orbital, as between the atoms. Most metals' empty p shells aren't projected on, so their neighbours' counts and shares take in part of that weight.", "The d shell of La is wide enough to take in part of the neighbours' states, so its weight in the filled states and at the Fermi level can be too high.", "The f shell of La is empty in the free atom, so its count is mixed in from other states, and its weight in the filled states and at the Fermi level depends much on the projection.", "These states are calculated without spin–orbit coupling, which would split Au 5d."], "values": {"filled_shells": {"La 5d": {"electrons_per_atom": 2.3, "centre_eV": -2.42, "lower_mark_eV": -7.4, "upper_mark_eV": -0.3}, "La 4f": {"electrons_per_atom": 0.2, "centre_eV": -1.93, "lower_mark_eV": -6.0, "upper_mark_eV": -0.2}, "Au 5d": {"electrons_per_atom": 9.5, "centre_eV": -6.01, "lower_mark_eV": -7.1, "upper_mark_eV": -4.7}, "Al 3p": {"electrons_per_atom": 2.2, "centre_eV": -3.66, "lower_mark_eV": -8.0, "upper_mark_eV": -0.6}, "Si 3p": {"electrons_per_atom": 2.9, "centre_eV": -3.09, "lower_mark_eV": -7.1, "upper_mark_eV": -0.9}}, "states_at_the_fermi_level_per_eV_per_atom": 0.35, "mean_states_per_eV_per_atom_in_ranges_from_the_fermi_level": {"−1.5 to 0 eV": 0.42, "−0.3 to 0 eV": 0.35, "0 to 0.3 eV": 0.3, "0 to 1.5 eV": 0.25}, "shares_at_the_fermi_level_percent": {"Al 3p": 43, "La 5d": 26, "Si 3p": 7, "Au 5d": 5, "La 4f": 3, "the rest": 16}, "states_at_the_fermi_level_per_eV_per_atom_of_its_element": {"La 5d": 0.76, "La 4f": 0.084, "Au 5d": 0.061, "Al 3p": 0.32, "Si 3p": 0.21}}, "structure": {"cell": {"a": 4.279, "b": 35.944, "c": 4.311}, "sites": [["La", "4i", 0, 0.2004, 0], ["Au", "2c", 0.5, 0, 0.5], ["Au", "4i", 0, 0.0824, 0], ["Au", "4j", 0, 0.3357, 0.5], ["Al", "4i", 0, 0.3763, 0], ["Al", "4i", 0, 0.4587, 0], ["Al", "4j", 0, 0.0418, 0.5], ["Al", "4j", 0, 0.1236, 0.5], ["Si", "4j", 0, 0.2665, 0.5]], "relaxed_in": "r²SCAN", "starting_structure": "a guess, made by putting other elements into another crystal's structure, and relaxing or resizing it with learned potentials"}, "ground_state": {"method": "r²SCAN", "program": "our DFT code", "energy_above_hull_meV_per_atom": 1, "magnetic_order": "none"}, "notes_on_the_results": {"notes": ["Within 1.5 eV of the Fermi level the density of states, per eV and atom and averaged over about 0.1 eV, is highest (0.50) at the lower end of that range. Within 1.5 eV of the Fermi level it is lowest (0.21) at +0.65 eV."]}, "run_times": {"this_property": ["Our DFT code, r²SCAN single point with density of states (17 atoms, 648 k-points, 3,840-point k-mesh for the density of states): 1.9 min on 16 vCPUs (AMD EPYC)."]}}